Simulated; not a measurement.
{"series": "On bare amorphous Al₂O₃, one Al atom takes 3 Cl and then one py after another", "what_changes": "their number", "about": "These values are gathered from the members' own records, and the series may have further members that aren't given here. A pair of members is compared in the methods that have both. The methods disagree on it if two put it in opposite orders, each by more than any stated margin, and it's otherwise too close to tell if one is within that margin. Signs are counted likewise. A percentage is null where the mean size is within the margin. Agreement between methods doesn't show that they're right.", "quantities": [{"quantity": "the energy to take up the last ligand, in eV", "methods_and_checks": ["A model of a step in thermal atomic layer etching. Materials and reagents are varied systematically, so this pair needn't be a known or workable etch. Each value is the energy of its equation's right side less the left, so a large positive one is a very unfavourable step. What isn't in square brackets is a gas. Each gas is the one written molecule, though some would condense or form dimers, as those of Al and Ga do strongly. Plane-wave PAW DFT, with no zero-point terms. Learned potentials proposed the structures, r²SCAN+rVV10 converged them, and any other method is a single point on those. RPBE has no dispersion term, so can put a state that dispersion binds, as it does a large adsorbed molecule, far too high. This sort of step hasn't been checked against measurements on surfaces. With two or more ligands on the atom, one search alone can miss a far lower form. "], "members": [{"member": "1", "note": "[Al with 3 Cl, 3 H] + pyridine → [Al with 3 Cl and 1 py, 3 H]. With 3 Cl, 1 proton lies under the surface, and no way there was calculated. So that state's energy isn't that of binding on top. With 3 Cl, 1 of the surface's own O has changed site. That state's energy includes this, on which the methods can differ much. With 3 Cl, the Al atom has moved 2.4 Å from its site. With 3 Cl and 1 py, 1 proton lies under the surface, and no way there was calculated. So that state's energy isn't that of binding on top. With 3 Cl and 1 py, 1 of the surface's own O has changed site. That state's energy includes this, on which the methods can differ much. With 3 Cl and 1 py, the Al atom has moved 3.2 Å from its site, and is already partly removed. py is pyridine. By a learned potential, the surface with 3 Cl on its Al atom and 3 H on its O atoms is metastable by about 0.7 eV. Its own record lists a doubt.", "r²SCAN+rVV10": -1.14, "HSE06-D3(BJ)": -1.13, "rev-vdW-DF2": -1.16, "RPBE": -0.57, "ωB97M-V": -1.17}, {"member": "2", "note": "[Al with 3 Cl and 1 py, 3 H] + pyridine → [Al with 3 Cl and 2 py, 3 H]. With 3 Cl and 1 py, 1 proton lies under the surface, and no way there was calculated. So that state's energy isn't that of binding on top. With 3 Cl and 1 py, 1 of the surface's own O has changed site. That state's energy includes this, on which the methods can differ much. With 3 Cl and 1 py, the Al atom has moved 3.2 Å from its site, and is already partly removed. With 3 Cl and 2 py, 1 proton lies under the surface, and no way there was calculated. So that state's energy isn't that of binding on top. With 3 Cl and 2 py, 1 of the surface's own O has changed site. That state's energy includes this, on which the methods can differ much. With 3 Cl and 2 py, the Al atom has moved 3.9 Å from its site, and is already partly removed. py is pyridine. By a learned potential, the surface with 3 Cl and 1 py on its Al atom and 3 H on its O atoms is metastable by about 0.4 eV. Its own record lists a doubt.", "r²SCAN+rVV10": -0.59, "HSE06-D3(BJ)": -0.63, "rev-vdW-DF2": -0.52, "RPBE": 0.57, "ωB97M-V": -0.66}], "agreement": {"margin": 0.03, "all methods but RPBE": {"on_each_member's_sign": {"agree": 2, "disagree": 0}, "on_each_pair's_order": {"agree": 1, "disagree": 0}}, "all methods": {"on_each_member's_sign": {"agree": 1, "disagree": 1}, "on_each_pair's_order": {"agree": 1, "disagree": 0}}, "HSE06-D3(BJ) against r²SCAN+rVV10": {"on_each_member's_sign": {"agree": 2, "disagree": 0}, "on_each_pair's_order": {"agree": 1, "disagree": 0}, "mean_difference": -0.015, "mean_absolute_difference_as_percent_of_the_mean_size": 2.9, "mean_absolute_difference_in_changes_between_members_as_percent_of_their_mean_size": 9.1}, "rev-vdW-DF2 against r²SCAN+rVV10": {"on_each_member's_sign": {"agree": 2, "disagree": 0}, "on_each_pair's_order": {"agree": 1, "disagree": 0}, "mean_difference": 0.025, "mean_absolute_difference_as_percent_of_the_mean_size": 5.2, "mean_absolute_difference_in_changes_between_members_as_percent_of_their_mean_size": 16.4}, "ωB97M-V against r²SCAN+rVV10": {"on_each_member's_sign": {"agree": 2, "disagree": 0}, "on_each_pair's_order": {"agree": 1, "disagree": 0}, "mean_difference": -0.05, "mean_absolute_difference_as_percent_of_the_mean_size": 5.8, "mean_absolute_difference_in_changes_between_members_as_percent_of_their_mean_size": 7.3}, "RPBE against r²SCAN+rVV10": {"on_each_member's_sign": {"agree": 1, "disagree": 1}, "on_each_pair's_order": {"agree": 1, "disagree": 0}, "mean_difference": 0.865, "mean_absolute_difference_as_percent_of_the_mean_size": 100.0, "mean_absolute_difference_in_changes_between_members_as_percent_of_their_mean_size": 107.3}}}, {"quantity": "the energy for the atom to leave with its ligands, in eV", "methods_and_checks": ["A model of a step in thermal atomic layer etching. Materials and reagents are varied systematically, so this pair needn't be a known or workable etch. Each value is the energy of its equation's right side less the left, so a large positive one is a very unfavourable step. What isn't in square brackets is a gas. Each gas is the one written molecule, though some would condense or form dimers, as those of Al and Ga do strongly. Plane-wave PAW DFT, with no zero-point terms. Learned potentials proposed the structures, r²SCAN+rVV10 converged them, and any other method is a single point on those. RPBE has no dispersion term, so can put a state that dispersion binds, as it does a large adsorbed molecule, far too high. This sort of step hasn't been checked against measurements on surfaces. With two or more ligands on the atom, one search alone can miss a far lower form. "], "members": [{"member": "1", "note": "[Al with 3 Cl and 1 py, 3 H] → [vacancy, 3 H] + AlCl₃(py). With 3 Cl and 1 py, 1 proton lies under the surface, and no way there was calculated. So that state's energy isn't that of binding on top. With 3 Cl and 1 py, 1 of the surface's own O has changed site. That state's energy includes this, on which the methods can differ much. With 3 Cl and 1 py, the Al atom has moved 3.2 Å from its site, and is already partly removed. Around the vacancy, 1 of the surface's own O has changed site. That state's energy includes this, on which the methods can differ much. By a learned potential, the surface with 3 Cl and 1 py on its Al atom and 3 H on its O atoms is metastable by about 0.4 eV. Its own record lists a doubt.", "r²SCAN+rVV10": 2.57, "HSE06-D3(BJ)": 2.66, "rev-vdW-DF2": 2.41, "RPBE": 1.01, "ωB97M-V": 2.72}, {"member": "2", "note": "[Al with 3 Cl and 2 py, 3 H] → [vacancy, 3 H] + AlCl₃(py)₂. With 3 Cl and 2 py, 1 proton lies under the surface, and no way there was calculated. So that state's energy isn't that of binding on top. With 3 Cl and 2 py, 1 of the surface's own O has changed site. That state's energy includes this, on which the methods can differ much. With 3 Cl and 2 py, the Al atom has moved 3.9 Å from its site, and is already partly removed. Around the vacancy, 1 of the surface's own O has changed site. That state's energy includes this, on which the methods can differ much. By a learned potential, the surface with 3 Cl and 2 py on its Al atom and 3 H on its O atoms is metastable by about 0.3 eV. Its own record lists a doubt.", "r²SCAN+rVV10": 2.44, "HSE06-D3(BJ)": 2.6, "rev-vdW-DF2": 2.28, "RPBE": 0.27, "ωB97M-V": 2.67}], "agreement": {"margin": 0.03, "all methods but RPBE": {"on_each_member's_sign": {"agree": 2, "disagree": 0}, "on_each_pair's_order": {"agree": 1, "disagree": 0}}, "all methods": {"on_each_member's_sign": {"agree": 2, "disagree": 0}, "on_each_pair's_order": {"agree": 1, "disagree": 0}}, "HSE06-D3(BJ) against r²SCAN+rVV10": {"on_each_member's_sign": {"agree": 2, "disagree": 0}, "on_each_pair's_order": {"agree": 1, "disagree": 0}, "mean_difference": 0.125, "mean_absolute_difference_as_percent_of_the_mean_size": 5.0, "mean_absolute_difference_in_changes_between_members_as_percent_of_their_mean_size": 53.8}, "rev-vdW-DF2 against r²SCAN+rVV10": {"on_each_member's_sign": {"agree": 2, "disagree": 0}, "on_each_pair's_order": {"agree": 1, "disagree": 0}, "mean_difference": -0.16, "mean_absolute_difference_as_percent_of_the_mean_size": 6.4, "mean_absolute_difference_in_changes_between_members_as_percent_of_their_mean_size": 0.0}, "ωB97M-V against r²SCAN+rVV10": {"on_each_member's_sign": {"agree": 2, "disagree": 0}, "on_each_pair's_order": {"agree": 1, "disagree": 0}, "mean_difference": 0.19, "mean_absolute_difference_as_percent_of_the_mean_size": 7.6, "mean_absolute_difference_in_changes_between_members_as_percent_of_their_mean_size": 61.5}, "RPBE against r²SCAN+rVV10": {"on_each_member's_sign": {"agree": 2, "disagree": 0}, "on_each_pair's_order": {"agree": 1, "disagree": 0}, "mean_difference": -1.86, "mean_absolute_difference_as_percent_of_the_mean_size": 74.5, "mean_absolute_difference_in_changes_between_members_as_percent_of_their_mean_size": 469.2}}}, {"quantity": "the energy of the whole removal from this site, in eV", "methods_and_checks": ["A model of a step in thermal atomic layer etching. Materials and reagents are varied systematically, so this pair needn't be a known or workable etch. Each value is the energy of its equation's right side less the left, so a large positive one is a very unfavourable step. What isn't in square brackets is a gas. Each gas is the one written molecule, though some would condense or form dimers, as those of Al and Ga do strongly. Plane-wave PAW DFT, with no zero-point terms. Learned potentials proposed the structures, r²SCAN+rVV10 converged them, and any other method is a single point on those. RPBE has no dispersion term, so can put a state that dispersion binds, as it does a large adsorbed molecule, far too high. This sort of step hasn't been checked against measurements on surfaces. With two or more ligands on the atom, one search alone can miss a far lower form. "], "members": [{"member": "1", "note": "[surface] + 3 HCl + pyridine → [vacancy, 3 H] + AlCl₃(py). Around the vacancy, 1 of the surface's own O has changed site. That state's energy includes this, on which the methods can differ much. Its own record lists a doubt.", "r²SCAN+rVV10": -3.95, "HSE06-D3(BJ)": -3.84, "rev-vdW-DF2": -3.61, "RPBE": -3.15, "ωB97M-V": -3.77}, {"member": "2", "note": "[surface] + 3 HCl + 2 pyridine → [vacancy, 3 H] + AlCl₃(py)₂. Around the vacancy, 1 of the surface's own O has changed site. That state's energy includes this, on which the methods can differ much. Its own record lists a doubt.", "r²SCAN+rVV10": -4.66, "HSE06-D3(BJ)": -4.53, "rev-vdW-DF2": -4.25, "RPBE": -3.32, "ωB97M-V": -4.48}], "agreement": {"margin": 0.03, "all methods but RPBE": {"on_each_member's_sign": {"agree": 2, "disagree": 0}, "on_each_pair's_order": {"agree": 1, "disagree": 0}}, "all methods": {"on_each_member's_sign": {"agree": 2, "disagree": 0}, "on_each_pair's_order": {"agree": 1, "disagree": 0}}, "HSE06-D3(BJ) against r²SCAN+rVV10": {"on_each_member's_sign": {"agree": 2, "disagree": 0}, "on_each_pair's_order": {"agree": 1, "disagree": 0}, "mean_difference": 0.12, "mean_absolute_difference_as_percent_of_the_mean_size": 2.8, "mean_absolute_difference_in_changes_between_members_as_percent_of_their_mean_size": 2.8}, "rev-vdW-DF2 against r²SCAN+rVV10": {"on_each_member's_sign": {"agree": 2, "disagree": 0}, "on_each_pair's_order": {"agree": 1, "disagree": 0}, "mean_difference": 0.375, "mean_absolute_difference_as_percent_of_the_mean_size": 8.7, "mean_absolute_difference_in_changes_between_members_as_percent_of_their_mean_size": 9.9}, "ωB97M-V against r²SCAN+rVV10": {"on_each_member's_sign": {"agree": 2, "disagree": 0}, "on_each_pair's_order": {"agree": 1, "disagree": 0}, "mean_difference": 0.18, "mean_absolute_difference_as_percent_of_the_mean_size": 4.2, "mean_absolute_difference_in_changes_between_members_as_percent_of_their_mean_size": 0.0}, "RPBE against r²SCAN+rVV10": {"on_each_member's_sign": {"agree": 2, "disagree": 0}, "on_each_pair's_order": {"agree": 1, "disagree": 0}, "mean_difference": 1.07, "mean_absolute_difference_as_percent_of_the_mean_size": 24.9, "mean_absolute_difference_in_changes_between_members_as_percent_of_their_mean_size": 76.1}}}]}